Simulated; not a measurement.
{"formula": "FrPtAtO6", "space_group": "P312", "property": "Bader charges", "method": {"name": "r²SCAN, with Bader's analysis of the density", "program": "our DFT code", "known_error": "In our tests on over 100 crystals, our DFT code's and VASP's mean charges of an element differed by 0.01 e in the median, and by about 0.3 e at most, in perchlorates, where our DFT code's match a calculation with all the electrons."}, "notes": ["A Bader charge is not an oxidation state: in a salt it's usually smaller, and in an alloy it also counts how the atoms share the space.", "Our own script averages the atoms' charges, and gives any maximum of the density on a bond between two like atoms of a non-metal or metalloid to those atoms.", "The values leave out spin–orbit coupling.", "The remaining notes are on the crystal's structure and ground state.", "Nearly all the compounds of At and Fr from which the hull is built are copies of like elements' compounds, so a missing competing phase is likelier than usual.", "Spin–orbit coupling, left out unless a result names it, is strong in At. In our r²SCAN tests it raised four astatides' formation energies by 0.2 eV per At atom, lowered KAtF₄'s by as much, and narrowed the astatides' gaps by up to 0.9 eV.", "In our tests on compounds of Rh, Ir, Pd, Pt or Au with oxygen or a halogen, the gap in r²SCAN was typically 30 to 50% narrower than HSE06's, which may itself be too wide.", "With spin–orbit coupling a gap in r²SCAN is usually too narrow, so it needn't be nearer the real one than the gap without."], "values": {"mean_charges_e": {"Fr": 0.95, "Pt": 1.75, "At": 3.05, "O": -0.96}, "mean_basin_volumes_Å3": {"Fr": 41.9, "Pt": 12.2, "At": 12.8, "O": 15.8}}, "structure": {"cell": {"a": 5.348, "c": 7.007}, "sites": [["Fr", "1a", 0, 0, 0], ["Pt", "1d", "1/3", "2/3", 0.5], ["At", "1f", "2/3", "1/3", 0.5], ["O", "6l", 0.0096, 0.3728, 0.6573]], "relaxed_in": "r²SCAN", "starting_structure": "a guess, made by putting other elements into another crystal's structure, with its cell estimated from like compounds, by learned potentials and a fit to DFT's volumes"}, "ground_state": {"method": "r²SCAN", "program": "our DFT code", "energy_above_hull_meV_per_atom": 64, "magnetic_order": "none"}, "notes_on_the_results": {"notes": ["The basins leave out 7% of the cell, where the density is under 0.001 electrons per bohr³."]}, "run_times": {"this_property": ["Our DFT code, r²SCAN single point with Bader charges (9 atoms, 294 k-points): 14 s on 4 vCPUs (AMD EPYC)."]}}